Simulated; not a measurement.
{"formula": "Ac3PtO6", "space_group": "P2/m", "property": "orbital make-up of the electronic states", "method": {"name": "r²SCAN, with Löwdin's projections of the states", "program": "our DFT code", "known_error": "In our tests on 61 crystals, our DFT code and VASP agreed within 0.05 eV on a centre and 1 point on a share nine times in ten, but another choice of orbitals often changes a share by 10 to 60% of itself, and typically moves a centre by 0.1 eV, or by 0.3 for an early metal's d and 0.7 for a metal's p."}, "notes": ["Our DFT code projects the states on free atoms' orbitals, made orthogonal by Löwdin's method, and our own script averages over energy, so counts and shares are approximate.", "A shell's centre is the mean energy of the middle 80% of its filled states, over all its element's atoms, and its marks are the means around their 10% and 90% points. Its count includes its share of the bonds, so a formally empty shell has one too.", "What a shell has below the lowest energy that is counted, as in the 2s bands of N, O and F, is left out, so its count can be short.", "Energies are from the valence-band top, and states are counted down to −12 eV. A shell may have gaps between its marks, so its centre is a mean and needn't be a level. Weight in a distant band can pull a mark far out, and the centre too.", "The shares of the highest filled and the lowest empty state are means over any states that are degenerate with them. Those within 0.3 eV can differ, since a flatter band nearby can outweigh that state.", "The rest of the states lies in shells that aren't named, such as most elements' outer s, or in no orbital, as between the atoms. Most metals' empty p shells aren't projected on, so their neighbours' counts and shares take in part of that weight.", "The d shell of Ac is wide enough to take in part of the neighbours' states, so its weight in the filled states can be too high.", "The f shell of Ac is empty in the free atom, so its count is mixed in from other states, and its weight in the filled states depends much on the projection.", "These states are calculated without spin–orbit coupling, which would split Pt 5d.", "The remaining notes are on the crystal's structure and ground state.", "The magnetic orders were compared without spin–orbit coupling, which is strong on Pt, and can change which is lowest.", "r²SCAN can choose the wrong magnetic order, or give one to a crystal that really has none."], "caution": "The crystal's structure or ground state is in some doubt; see the notes after the results.", "values": {"filled_shells": {"Pt 5d": {"electrons_per_atom": 7.9, "centre_eV": -2.84, "lower_mark_eV": -5.6, "upper_mark_eV": -0.2}, "Ac 6d": {"electrons_per_atom": 1.1, "centre_eV": -2.72, "lower_mark_eV": -4.7, "upper_mark_eV": -1.2}, "Ac 5f": {"electrons_per_atom": 0.4, "centre_eV": -2.13, "lower_mark_eV": -4.4, "upper_mark_eV": -0.8}, "O 2p": {"electrons_per_atom": 4.7, "centre_eV": -2.43, "lower_mark_eV": -4.8, "upper_mark_eV": -0.9}}, "shares_within_0.3_eV_of_the_valence_band_top_percent": {"O 2p": 49, "Pt 5d": 43, "Ac 6d": 3, "Ac 5f": 2, "the rest": 2}, "shares_within_0.3_eV_of_the_conduction_band_bottom_percent": {"Pt 5d": 50, "O 2p": 41, "Ac 6d": 4, "Ac 5f": 2, "the rest": 3}, "shares_of_the_highest_filled_state_percent": {"O 2p": 50, "Pt 5d": 44, "Ac 5f": 3, "Ac 6d": 1, "the rest": 2}, "shares_of_the_lowest_empty_state_percent": {"Pt 5d": 52, "O 2p": 37, "Ac 6d": 6, "Ac 5f": 2, "the rest": 4}}, "structure": {"cell": {"a": 4.193, "b": 5.818, "c": 7.116, "beta": 103.83}, "sites": [["Pt", "1a", 0, 0, 0], ["Ac", "1c", 0, 0, 0.5], ["Ac", "2n", 0.3833, 0.5, 0.2201], ["O", "2l", 0.5, 0.2538, 0.5], ["O", "4o", 0.1346, 0.2448, 0.8399]], "relaxed_in": "r²SCAN", "starting_structure": "a guess, made by putting other elements into another crystal's structure, and relaxing or resizing it with learned potentials"}, "ground_state": {"method": "r²SCAN", "program": "our DFT code", "energy_above_hull_meV_per_atom": 0, "magnetic_order": "antiferromagnetic"}, "notes_on_the_results": {"notes": ["The remaining notes are on the crystal's structure and ground state.", "Without a U, the gap in r²SCAN of a compound with moments on an open d shell can be several times too narrow."]}, "run_times": {"this_property": ["Our DFT code, r²SCAN single point with density of states (20 atoms, 112 k-points, 686-point k-mesh for the density of states, spin-polarised): 4.9 min on 16 vCPUs (Intel Xeon)."]}}